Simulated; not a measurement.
{"material": "P-6m2 TaN(10-11) on Pnma PbCl₂(001)", "family": "metals on semiconductors and insulators", "design": {"substrate": "PbCl2", "film": "TaN P-6m2", "fit": 1}, "method": "One abrupt interface between two stoichiometric slabs in vacuum, at 0 K, with the film strained to the substrate. Indices are on the axes of each space group's standard setting. Each crystal was relaxed beforehand in r²SCAN+rVV10 in VASP. The learned potential PET-MAD ranked its faces and endings, and with D3 chose the arrangement, and but for magnetic metals and some other magnets set the film's thinning and inner displacements and each slab's far face, which DFT holds as they are. r²SCAN+rVV10 in our DFT code (PAW, 480 eV, dipole correction) relaxed up to 6 Å on each side of the interface, and the same atoms of each slab alone, for up to three pairs of endings. The values are those of the pair with the highest work of separation less the cost of its two cuts, which is the potential's less what the bare slabs gain in DFT. Band edges are those of the unstrained bulk crystals in HSE06, plus any spin–orbit shift from r²SCAN in VASP, lined up by the atoms' potentials in each slab's middle, and followed to the interface along any field there.", "check_against_measurements": {"summary": "The barriers were compared with published measurements on 249 pairs, whatever face was measured and with a pair's two barriers related by its measured gap, and were 0.45 eV off for electrons and 0.53 for holes (root mean square), with the largest misses on wide gaps. Their differences between two substrates under one metal beat predicting none, though for electrons only narrowly without the gaps of over 5 eV, but those between two metals on one substrate didn't: they were 0.44 eV off against 0.38, though 70% of those measured at 0.2 eV or more had the right sign. The works were compared with those of 62 pairs, mostly from liquid drops on ceramics or glass and then raised by 28% (the median by which the solid metals' calculated surface energies exceed their liquids' measured surface tensions), and were 0.76 J/m² too high on average, most of all on nitrides, SiC and diamond, and their differences were worse than predicting none (1.04 against 0.54 J/m²). The dipole is unchecked. Where two metals' barriers were calculated to differ by 0.65 eV or more, the measured difference was typically a third of that, so a ranking of metals is the calculation's, and may not hold in real contacts. The 25 electron barriers that were calculated at 0.6 eV or less, with 1.5 eV or more for holes, were 0.5 eV too low on average. About a fifth of the library was added after this comparison: most of its magnets, ordered alloys and semimetals, every crystal of over 24 atoms, and those with Pr, Nd or a noble gas. Eleven electron barriers with those metals, seven of them Cr's, were then 0.77 eV off, or 0.43 without Cr on BN, which was 2.2 eV too low. Three more were stopped unfinished.", "properties": {"electron barrier": {"bar": "missed, with an error in a change of substrate of 0.63 eV, against a bar of 0.40 and 1.31 for predicting no change", "least_change_taken_as_resolved": "0.65 eV"}, "hole barrier": {"bar": "missed, with an error in a change of substrate of 0.80 eV, against a bar of 0.40 and 1.71 for predicting no change", "least_change_taken_as_resolved": "0.8 eV"}}, "failed": {"a barrier's change between two metals on one substrate": "an error of 0.44 eV, against a bar of 0.40 and 0.38 for predicting no change", "work of separation": "an error in a change of 1.04 J/m², against a bar of 0.45 and 0.54 for predicting no change"}}, "warnings": ["Nothing tests how far the two crystals would react in time, or whether this interface could be grown. Other faces, endings or oxygen contents can give very different values."], "caution": "Some of these results are doubtful; see the notes after them.", "substrate": {"formula": "PbCl2", "space_group": "Pnma", "lattice_lengths_A": [7.567, 4.524, 9.055], "face": "(001)", "cells_in_the_ending": 1, "outer_planes_before_relaxing": "Cl, PbCl at 0.7 Å, PbCl at 2.2 Å, Cl at 2.9 Å", "on_the_relaxed_bare_face": "each element's outermost atom lies at a depth of 0.0 Å for Cl and 0.8 Å for Pb", "r2scan_rvv10_gap_without_spin_orbit_coupling_eV": 4.26, "spin_orbit_coupling_included": true, "bare_ionisation_energy_eV": 7.3}, "film": {"formula": "TaN", "space_group": "P-6m2", "lattice_lengths_A": [2.931, 2.931, 2.881], "face": "(10-11)", "cells_in_the_ending": 1, "outer_planes_before_relaxing": "Ta, N at 0.3 Å, Ta at 1.9 Å, N at 2.2 Å", "on_the_relaxed_bare_face": "each element's outermost atom lies at a depth of 0.0 Å for Ta and 0.4 Å for N", "note": "The lattice lengths are the unstrained crystal's, and the bare levels the strained film's.", "bare_work_function_eV": 4.12}, "fit": "6 cells of TaN(10-11) on 2 of PbCl₂(001), with [10-1-2] along [100], in 68.5 Å² and 132 atoms; the film is strained by +2.9% and −1.5% in the plane and +0.0% along its normal", "values": {"hole_barrier_eV": 3.59, "work_of_separation_J_per_m2": 1.82, "shortest_distance_across_A": 2.37, "interface_dipole_eV": 0.41}, "standard_errors": {}, "definitions": {"hole_barrier_eV": "The Fermi level less the substrate's valence edge.", "work_of_separation_J_per_m2": "The energy to part the interface into two relaxed slabs, with the film still strained.", "shortest_distance_across_A": "The shortest distance between an atom of the substrate and one of the film.", "interface_dipole_eV": "How far joining raises the film's levels against the substrate's, from where a common vacuum level puts them."}, "search": ["the learned potential PET-MAD, with D3's dispersion, relaxed 32 placings, and has a work of separation of 1.64 J/m² for this one", "PbCl₂ ends, before relaxing and in one cell of its face, in Cl, PbCl at 0.7 Å, PbCl at 2.2 Å, Cl at 2.9 Å", "TaN ends, before relaxing and in one cell of its face, in Ta, N at 0.3 Å, Ta at 1.9 Å, N at 2.2 Å"], "bonding": "shortest distance across 2.37 Å (Ta–Cl, the film's atom first); contacts within 1.17 times their covalent radii and 0.7 Å of both atoms' shortest: Ta–Cl 8.8 per nm² at 2.37–2.57 Å, Ta–Pb 4.4 per nm² at 2.79–3.20 Å", "structure": {"cell_A": [[0.0, 7.567, 0.0], [-9.048, 0.0, 0.0], [0.0, 0.0, 44.8]], "symbols": "Cl Pb Cl Cl Pb Cl Cl Pb Cl Cl Pb Cl Cl Pb Cl Cl Pb Cl Cl Pb Cl Cl Pb Cl Cl Pb Cl Cl Pb Cl Cl Pb Cl Cl Pb Cl Cl Pb Cl Cl Pb Cl Cl Pb Cl Cl Pb Cl N Ta N Ta N Ta N Ta N Ta N Ta N Ta N Ta N Ta N Ta N Ta N Ta N Ta N Ta N Ta N Ta N Ta N Ta N Ta N Ta N Ta N Ta N Ta N Ta N Ta N Ta N Ta N Ta N Ta N Ta N Ta N Ta N Ta N Ta N Ta N Ta N Ta N Ta N Ta N Ta N Ta N Ta", "substrate_atoms": 48, "positions_from_the_learned_potential_A": [[-1.13, 7.47, 7.0], [-3.4, 5.75, 7.76], [-3.39, 2.6, 7.65], [-1.13, 4.73, 9.19], [-1.13, 1.76, 9.19], [-3.39, 7.31, 9.98], [-3.39, 3.64, 11.59], [-1.13, 5.58, 12.17], [-1.13, 1.08, 12.37], [-3.39, 6.49, 13.72], [-3.39, 1.98, 13.92], [-1.13, 3.95, 14.51], [-1.13, 0.16, 16.1], [-3.39, 5.77, 16.7], [-3.39, 2.71, 16.89], [-1.13, 4.86, 18.25], [-1.13, 1.8, 18.45], [-3.38, 7.4, 19.05], [-3.39, 4.39, 21.12], [-1.13, 5.91, 20.94], [-1.12, 1.23, 21.28], [-4.31, 7.51, 23.82], [-1.47, 1.85, 24.08], [-1.42, 5.2, 24.41], [-5.66, 7.47, 7.0], [-7.92, 5.75, 7.76], [-7.92, 2.6, 7.65], [-5.66, 4.73, 9.19], [-5.65, 1.76, 9.19], [-7.92, 7.31, 9.98], [-7.92, 3.64, 11.59], [-5.66, 5.58, 12.17], [-5.66, 1.08, 12.37], [-7.92, 6.49, 13.72], [-7.92, 1.98, 13.92], [-5.66, 3.95, 14.51], [-5.66, 0.16, 16.1], [-7.92, 5.77, 16.7], [-7.92, 2.71, 16.89], [-5.66, 4.86, 18.25], [-5.66, 1.8, 18.45], [-7.93, 7.37, 19.06], [-7.91, 4.28, 21.32], [-5.67, 6.15, 21.11], [-5.71, 1.39, 21.22], [-7.53, 6.78, 23.85], [-7.52, 2.62, 23.87], [-4.56, 4.26, 24.29], [-3.0, 0.86, 37.8], [-1.49, 2.32, 37.54], [-3.0, 2.91, 35.97], [-3.0, 0.74, 35.67], [-1.49, 1.27, 34.06], [-3.0, 2.87, 33.77], [-1.5, 3.39, 32.19], [-1.5, 1.22, 31.87], [-3.0, 1.73, 30.3], [-1.49, 3.34, 29.98], [-1.5, 0.07, 28.42], [-3.01, 1.69, 28.04], [-1.48, 2.19, 26.58], [-0.01, 3.89, 26.16], [-4.51, 4.65, 37.8], [-3.0, 6.11, 37.54], [-4.51, 6.69, 35.97], [-4.51, 4.53, 35.67], [-3.0, 5.05, 34.06], [-4.51, 6.65, 33.77], [-3.0, 7.17, 32.19], [-3.0, 5.0, 31.87], [-4.51, 5.51, 30.31], [-3.01, 7.13, 29.98], [-3.0, 3.85, 28.39], [-4.52, 5.48, 28.06], [-3.02, 5.98, 26.64], [-1.49, 7.5, 26.26], [-6.02, 0.86, 37.8], [-4.51, 2.32, 37.54], [-6.02, 2.91, 35.97], [-6.02, 0.74, 35.67], [-4.51, 1.27, 34.06], [-6.02, 2.87, 33.77], [-4.51, 3.39, 32.19], [-4.51, 1.22, 31.87], [-6.02, 1.73, 30.3], [-4.51, 3.34, 29.96], [-4.52, 0.07, 28.42], [-6.02, 1.68, 28.04], [-4.5, 2.17, 26.53], [-2.97, 3.87, 26.12], [-7.53, 4.65, 37.8], [-6.01, 6.11, 37.54], [-7.53, 6.69, 35.97], [-7.53, 4.53, 35.67], [-6.02, 5.05, 34.06], [-7.53, 6.65, 33.77], [-6.02, 7.17, 32.19], [-6.02, 5.0, 31.87], [-7.52, 5.51, 30.31], [-6.02, 7.13, 29.97], [-6.02, 3.84, 28.4], [-7.51, 5.48, 28.06], [-6.01, 5.96, 26.56], [-4.49, 0.06, 26.15], [-9.04, 0.86, 37.8], [-7.52, 2.32, 37.54], [-9.03, 2.91, 35.97], [-9.03, 0.74, 35.67], [-7.53, 1.27, 34.06], [-9.03, 2.87, 33.77], [-7.53, 3.39, 32.19], [-7.53, 1.22, 31.87], [-9.03, 1.73, 30.31], [-7.53, 3.34, 29.97], [-7.52, 0.07, 28.4], [-9.03, 1.68, 28.05], [-7.54, 2.17, 26.53], [-6.03, 3.82, 26.17], [-1.5, 4.65, 37.8], [-9.03, 6.11, 37.54], [-1.49, 6.69, 35.97], [-1.49, 4.53, 35.67], [-9.03, 5.05, 34.06], [-1.49, 6.65, 33.77], [-9.04, 7.17, 32.19], [-9.03, 5.0, 31.87], [-1.49, 5.51, 30.32], [-9.03, 7.13, 29.98], [-9.03, 3.84, 28.41], [-1.51, 5.46, 28.1], [-9.02, 5.98, 26.67], [-7.57, 0.01, 26.13]], "relaxed_positions_A": [[-1.13, 7.47, 7.0], [-3.4, 5.75, 7.76], [-3.39, 2.6, 7.65], [-1.13, 4.73, 9.19], [-1.13, 1.76, 9.19], [-3.39, 7.31, 9.98], [-3.39, 3.64, 11.59], [-1.13, 5.58, 12.17], [-1.13, 1.08, 12.37], [-3.39, 6.49, 13.72], [-3.39, 1.98, 13.92], [-1.13, 3.95, 14.51], [-1.13, 0.16, 16.1], [-3.39, 5.77, 16.7], [-3.39, 2.71, 16.89], [-1.13, 4.86, 18.25], [-1.13, 1.8, 18.45], [-3.4, 7.4, 18.96], [-3.41, 4.48, 21.13], [-1.11, 5.9, 20.9], [-1.33, 1.2, 21.17], [-4.13, 7.59, 23.88], [-0.82, 1.41, 23.98], [-1.45, 4.58, 24.33], [-5.66, 7.47, 7.0], [-7.92, 5.75, 7.76], [-7.92, 2.6, 7.65], [-5.66, 4.73, 9.19], [-5.65, 1.76, 9.19], [-7.92, 7.31, 9.98], [-7.92, 3.64, 11.59], [-5.66, 5.58, 12.17], [-5.66, 1.08, 12.37], [-7.92, 6.49, 13.72], [-7.92, 1.98, 13.92], [-5.66, 3.95, 14.51], [-5.66, 0.16, 16.1], [-7.92, 5.77, 16.7], [-7.92, 2.71, 16.89], [-5.66, 4.86, 18.25], [-5.66, 1.8, 18.45], [-7.92, 7.38, 19.08], [-7.86, 4.23, 21.22], [-5.69, 6.24, 21.36], [-5.59, 1.42, 21.23], [-7.56, 6.77, 23.73], [-7.3, 2.73, 23.79], [-4.54, 4.3, 24.32], [-3.03, 0.86, 37.84], [-1.51, 2.32, 37.59], [-3.03, 2.91, 36.02], [-3.02, 0.74, 35.71], [-1.52, 1.26, 34.1], [-3.02, 2.87, 33.81], [-1.52, 3.39, 32.23], [-1.52, 1.22, 31.91], [-3.03, 1.74, 30.32], [-1.52, 3.35, 30.02], [-1.52, 0.09, 28.45], [-3.04, 1.71, 28.09], [-1.5, 2.23, 26.59], [0.03, 3.87, 26.23], [-4.53, 4.64, 37.84], [-3.02, 6.1, 37.59], [-4.53, 6.69, 36.02], [-4.53, 4.53, 35.71], [-3.03, 5.05, 34.1], [-4.53, 6.65, 33.81], [-3.03, 7.17, 32.23], [-3.03, 5.0, 31.91], [-4.54, 5.52, 30.33], [-3.03, 7.14, 30.02], [-3.03, 3.87, 28.41], [-4.54, 5.5, 28.1], [-3.02, 5.99, 26.62], [-1.48, 7.6, 26.32], [-6.04, 0.86, 37.84], [-4.53, 2.32, 37.59], [-6.04, 2.91, 36.02], [-6.04, 0.74, 35.71], [-4.53, 1.26, 34.1], [-6.04, 2.87, 33.81], [-4.53, 3.39, 32.23], [-4.53, 1.22, 31.91], [-6.04, 1.74, 30.33], [-4.54, 3.36, 30.01], [-4.54, 0.09, 28.43], [-6.05, 1.7, 28.1], [-4.55, 2.19, 26.59], [-3.02, 3.88, 26.21], [-7.55, 4.64, 37.84], [-6.04, 6.1, 37.59], [-7.55, 6.69, 36.02], [-7.55, 4.53, 35.71], [-6.04, 5.05, 34.1], [-7.55, 6.65, 33.81], [-6.04, 7.17, 32.23], [-6.04, 5.0, 31.91], [-7.55, 5.52, 30.33], [-6.04, 7.14, 30.02], [-6.04, 3.87, 28.42], [-7.54, 5.5, 28.1], [-6.04, 5.99, 26.6], [-4.59, 0.09, 26.2], [-9.06, 0.86, 37.84], [-7.54, 2.32, 37.59], [-9.06, 2.91, 36.02], [-9.06, 0.74, 35.71], [-7.55, 1.26, 34.1], [-9.06, 2.87, 33.81], [-7.55, 3.39, 32.23], [-7.55, 1.22, 31.91], [-9.05, 1.74, 30.33], [-7.55, 3.36, 30.02], [-7.55, 0.09, 28.42], [-9.04, 1.71, 28.11], [-7.55, 2.2, 26.62], [-6.06, 3.83, 26.23], [-1.52, 4.64, 37.84], [-9.05, 6.1, 37.59], [-1.52, 6.69, 36.02], [-1.52, 4.53, 35.71], [-9.06, 5.05, 34.1], [-1.52, 6.65, 33.81], [-9.06, 7.17, 32.23], [-9.06, 5.0, 31.91], [-1.52, 5.52, 30.34], [-9.05, 7.14, 30.02], [-9.05, 3.87, 28.43], [-1.52, 5.49, 28.12], [-9.05, 5.99, 26.64], [-7.6, 0.05, 26.16]], "largest_force_eV_per_A": 0.053}, "notes_on_the_results": {"known_limit": "Against measurements of liquid metals on crystals with a gap, this method's works of separation did worse than predicting no change. They are those of ideal, clean faces, and can be many times the measured ones, above all on diamond, SiC and nitrides. ", "warnings": ["The joined cell has rearranged, moving an atom of Pb in PbCl₂ by 2.8 Å, and another search could end elsewhere.", "The crystals have begun to react or mix, and the values include that. These atoms have lost at least half of their shortest bonds to their own crystal, and are bonded to the other: 1 Cl of PbCl₂ (from Pb to Ta)."]}, "run_times": ["structure search with the learned potential PET-MAD and D3 (132 atoms): 310 s on 16 vCPUs (AMD EPYC).", "r²SCAN+rVV10 potentials and edges of a bulk crystal in our DFT code (12 atoms): 6 s on 16 vCPUs (AMD EPYC).", "HSE06 band edges of a bulk crystal in our DFT code (12 atoms): 9 s on 16 vCPUs (AMD EPYC).", "r²SCAN+rVV10 relaxation of a slab in our DFT code, 3 runs (48 to 132 atoms): 42 to 503 s each on 16 vCPUs (Intel Xeon).", "r²SCAN+rVV10 single point of a slab in our DFT code, 3 runs (48 to 132 atoms): 35 to 323 s each on 16 vCPUs (Intel Xeon)."]}